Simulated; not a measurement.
{"formula": "Gd3NiGa5", "space_group": "P-62m", "property": "magnetic ground state among collinear orders", "method": {"name": "r²SCAN", "program": "dft", "known_error": "On compounds whose moments are Gd's in our tests, it told rightly whether a magnet has a net moment or is an antiferromagnet in 74 of 88, and gave a net moment to 14 of the 68 antiferromagnets. Its competing phases and elements may have used any of our builds. Put on one zero, their energies agreed within 0.13 meV per atom in nine of ten, but about one magnetic run in fifty ended in another state."}, "notes": ["The moments are spins alone, and a site's is that within a sphere whose radius is about 0.4 of its atom's shortest bond.", "The polarisation is averaged over about 0.1 eV.", "r²SCAN can choose the wrong magnetic order in a metal."], "caution": "Some of these results are doubtful; see the notes after them.", "values": {"magnetic_order": "ferrimagnetic", "kind_of_order_is_decided_in_this_method": false, "net_moment_μB_per_formula_unit": 7.13, "magnetisation_T": 0.47, "site_moments_μB": {"Gd": [7.07, -7.1]}, "spin_polarisation_at_fermi_level_percent": 5, "list_of_orders": [{"order": "spins opposed in 1/3 of the Gd–Gd pairs at 3.65 Å, none at 4.24 Å and 2/3 at 4.83 Å", "energy_meV_per_magnetic_atom": -11.1}, {"order": "the ground state's order (spins opposed in 2/3 of the Gd–Gd pairs at 3.65 Å, none at 4.24 Å and 2/3 at 4.83 Å)", "energy_meV_per_magnetic_atom": -10.1}, {"order": "spins opposed in 2/3 of the Gd–Gd pairs at 3.65 Å, all at 4.24 Å and none at 4.83 Å", "energy_meV_per_magnetic_atom": -6.3}, {"order": "spins opposed in 2/3 of the Gd–Gd pairs at 3.65 Å, none at 4.24 Å and none at 4.83 Å", "energy_meV_per_magnetic_atom": -5.7}, {"order": "parallel spins", "energy_meV_per_magnetic_atom": 0}]}, "structure": {"cell": {"a": 6.921, "c": 4.242}, "sites": [["Gd", "3f", 0.4024, 0, 0], ["Ni", "1a", 0, 0, 0], ["Ga", "2d", "1/3", "2/3", 0.5], ["Ga", "3g", 0.767, 0, 0.5]], "relaxed_in": "r²SCAN", "starting_structure": "a guess, made by putting other elements into another crystal's structure, and relaxing or resizing it with learned potentials"}, "ground_state": {"method": "r²SCAN", "program": "dft", "energy_above_hull_meV_per_atom": 27}, "notes_on_the_results": {"notes": ["By their coarse meshes of k-points, the list's energies can be several meV off.", "The magnetic order is undecided, since the lowest states are too close to rank with confidence. One of them has opposed spins and no net moment, and the values are for another. Spins are opposed in 2/3 of the Gd–Gd pairs at 3.65 Å and in none at 4.24 Å.", "This is the lowest state found from nine collinear starts. The list's distances and energies, per Gd, are from rougher runs with fewer k-points, on the structure relaxed from parallel spins. With the two compared states relaxed and with the full k-points, this state lies 10.7 meV per Gd below parallel spins. The order that is lowest in the list ends 0.4 meV per Gd above this one. The list leaves out further states, from −4.2 up.", "In its magnetic order, a distortion strains the crystal by up to 0.2%, which is averaged out in the structure that is given."]}}